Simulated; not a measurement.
{"formula": "Ra2AcRuO6", "space_group": "C2/m", "property": "altermagnetism and spin splitting", "method": {"name": "r²SCAN", "program": "dft", "known_error": "Its classing of a given order agreed with a second analysis for all 137 antiferromagnets in our tests, so it is as sure as the calculated order and structure."}, "notes": ["These values belong to the calculated collinear order, which may well not be the real one, and another order would have others.", "The values leave out spin–orbit coupling.", "The remaining notes are on the crystal's structure and ground state.", "Nearly all the compounds of Ra from which the hull is built are copies of like elements' compounds, so a missing competing phase is likelier than usual.", "The magnetic orders were compared without spin–orbit coupling, which is strong on Ru, and can change which is lowest.", "r²SCAN can choose the wrong magnetic order, or give one to a crystal that really has none."], "caution": "The crystal's structure or ground state is in some doubt; see the notes after the results.", "structure": {"cell": {"a": 10.72, "b": 6.178, "c": 6.223, "beta": 125.29}, "sites": [["Ra", "4i", 0.2487, 0, 0.7474], ["Ac", "2a", 0, 0, 0], ["Ru", "2d", 0, 0.5, 0.5], ["O", "4i", 0.2769, 0, 0.2424], ["O", "8j", 0.018, 0.2753, 0.2958]], "relaxed_in": "r²SCAN", "starting_structure": "a guess, made by putting other elements into another crystal's structure, with its cell estimated from like compounds, by learned potentials and a fit to DFT's volumes"}, "values": {"is_altermagnet": false, "largest_spin_moment_within_a_sphere_μB": 1.63}, "ground_state": {"method": "r²SCAN", "program": "dft", "energy_above_hull_meV_per_atom": 0, "magnetic_order": "antiferromagnetic"}, "notes_on_the_results": {"notes": ["In the calculated order, spins are opposed in 4/5 of the Ru–Ru pairs at 6.19 Å and in none at 6.22 Å. The real crystal's pattern can be another.", "It isn't an altermagnet, since a translation takes one spin's atoms to the other's, which makes the two spins' bands the same at every k-point. None of the orders that were searched is one.", "The remaining notes are on the crystal's structure and ground state.", "Without a U, the gap in r²SCAN of a compound with moments on an open d shell can be several times too narrow."]}}